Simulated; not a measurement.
{"property": "binding of a point defect to a dislocation", "host": "Cu", "host_structure": "fcc", "dislocation": "1/2⟨110⟩ 60° dislocation", "burgers_vector": "1/2⟨110⟩, 2.52 Å long", "line": "⟨110⟩", "glide_plane": "{111}", "defect": "Cu vacancy", "series": ["Substitutes for Cu, and its vacancy, at the 1/2⟨110⟩ 60° dislocation in Cu, by defect", "Cu vacancy at the dislocations of Cu, by dislocation", "A vacancy at the 1/2⟨110⟩ 60° dislocation in fcc elements, by host"], "definition": "The defect's energy in the perfect crystal less that at its best place found at the core, each over the same cell without it, so that a positive value means attraction. The defect is defined by the atoms added and removed, and may take any shape.", "cell": "A periodic cell of 630 atoms, 7.6 Å long along the line, has two straight dislocations of opposite sign. Each lies 22 Å from the nearest other, and the cell was strained to cancel its mean normal stresses across the line, which leaves shear stresses of up to 0.9 GPa. Like dislocations repeat every 38 Å on a glide plane, which makes a split or spread core narrower than a lone one. One dislocation takes the defect.", "method": "Plane-wave PAW DFT in our DFT code, at 0 K, with no vibrations or spin–orbit coupling. Every run has a cutoff of 330 eV (the middle of its fade, and below the program's default for many elements), with our DFT code's larger frozen core for Cu, and Gaussian smearing of 0.25 eV. PBEsol relaxed the structures, at its own lattice. The values in r²SCAN and RPBE are single points on those, scaled to each one's own volume. Each supercell's energy follows our DFT code's search for lower electronic states, magnetic ones included. The reference is a perfect supercell of 243 atoms with the same length along the line. Forces are under 0.02 eV/Å, with the atoms over 10 Å across the line from the defect held, on a 1×1×2 k-mesh that is shifted by a quarter step. Half-shifted meshes of 2×3×8 and 3×3×8 in the two cells, run from the same moments with no new search, change PBEsol's binding by +0.03 eV, which is added to each method's value. They also decide between places within 0.08 eV.", "search": "At the core the learned potential PET-MAD made 42 relaxations, from unlike sites and from random leaps. DFT relaxed 3 structures: the lowest of those and some sites picked for their strain or bonding. The perfect crystal was searched likewise, with 1 in DFT.", "known_errors": "This kind of calculation narrowly missed its check against measurements. r²SCAN gave 9 of 13 bindings within a factor of 1.5 (median error 18%), while H in Al, N in Fe, O in Ta and Ag in Al were 36 to 70% too weak. Differences between like cases had 13 of 16 signs right, but a median error of 53%, where 50% was allowed. That covers only the hosts Al, Fe, Ni, Cu, Ag, Ta and W. In a test with embedded-atom potentials, this cell bound a vacancy 15% more strongly in Al and 26% more strongly in Cu than a cell over twice as wide. In 5 DFT repeats, a line at least half as long again changed the binding by 0.015 eV (3%) on average. In 11 random cases, a search twice as wide and from another seed changed none by over 0.03 eV (3%). On nine bindings in Al, Cu, Mo and W, eight of them in smaller cells, r²SCAN in VASP differed by 0.012 eV (2%) on average, and by at most 0.035 eV (9%). On 27 in Al, Nb and Ta it differed by 0.029 eV (4%) on average, and most for Fe, whose moments differed too: by 0.12 eV (14%) in Ta, and by 0.23 eV in Nb, where our DFT code found no binding. In 58 tests of r²SCAN, PBEsol and RPBE on small cells, these settings gave forces within 0.5% of those at 600 eV with the default cores.", "binding_energy_eV": {"PBEsol": 0.34, "r²SCAN": 0.33, "RPBE": 0.29}, "agreement": "All find attraction. They span 0.05 eV, or 16% of their mean size.", "by_place": {"about": "PBEsol's binding at each unlike place that it relaxed, on the relaxations' mesh, plus the finer meshes' change of the best place's binding. So the other rows can be 0.1 eV off.", "columns": ["x from the core's middle (Å)", "y", "the clean site's volume (% over the crystal's)", "nearest atoms", "binding (eV)"], "rows": [[-3.3, -0.8, -2.9, "11 Cu at 2.28–2.54 Å from the defect's middle", 0.34], [-1.3, -0.8, -2.4, "11 Cu at 2.24–2.57 Å from the defect's middle", 0.29], [15.7, -0.4, -0.2, "12 Cu at 2.45–2.51 Å from the defect's middle", 0.02, "between the dislocations"]]}, "structures_in_PBEsol": {"about": "Of the main states. Atoms are given in Å from the middle of the defect, with z along the line, and at the core y normal to {111}. The crystal's nearest neighbours are 2.52 Å apart.", "clean_core": {"atoms_unlike_the_crystal's_by_common_neighbour_analysis_in_2.52_ang_of_line": {"hcp": 6, "other": 5}}, "at_the_core": {"ang_from_the_core's_middle": 3.4, "side": "the extra half-plane's (compressed)", "clean_site's_Voronoi_volume_percent_over_the_crystal's": -2.9, "nearest_atoms": "11 Cu at 2.28–2.54 Å from the defect's middle", "ang_off_its_site": 0.0, "host_atoms_that_moved_over_0.3_bonds": 0, "moment_added_to_the_cell_muB": 0.0, "atoms": ["Cu -1.93 0.08 -1.21", "Cu -1.93 0.07 1.22", "Cu 1.96 0.04 1.21", "Cu 1.96 0.03 -1.22", "Cu 0.08 2.00 -1.17", "Cu 0.09 2.05 1.29", "Cu 0.63 -2.04 1.17", "Cu -1.44 -2.03 -0.06", "Cu 0.01 -0.03 -2.53", "Cu 0.01 -0.02 2.54", "Cu 0.63 -2.08 -1.32", "Cu -2.26 2.18 0.05", "Cu 2.44 2.12 0.06", "Cu 2.74 -2.05 -0.09", "Cu -1.46 -2.04 2.46", "Cu -1.46 -2.05 -2.57"]}, "in_the_perfect_crystal": {"nearest_atoms": "12 Cu at 2.48–2.49 Å from the defect's middle", "moment_added_to_the_cell_muB": 0.0, "atoms": ["Cu 0.72 -2.03 -1.25", "Cu -0.72 2.03 1.25", "Cu 2.15 0.00 1.25", "Cu 2.15 0.00 -1.25", "Cu -2.15 0.00 -1.25", "Cu -0.72 2.03 -1.25", "Cu 0.72 -2.03 1.25", "Cu -2.15 0.00 1.25", "Cu 1.44 2.03 0.00", "Cu -1.44 -2.03 0.00", "Cu 0.00 0.00 -2.49", "Cu 0.00 0.00 2.49", "Cu 2.90 -2.05 0.00", "Cu -2.90 2.05 0.00", "Cu -1.45 -2.05 -2.51", "Cu 1.45 2.05 2.51", "Cu 1.45 2.05 -2.51", "Cu -1.45 -2.05 2.51"]}}, "run_times": ["PBEsol relaxation of the host alone in the dipole's cell, with a search for lower electronic states, in our DFT code (630 atoms): 127 s on one H100.", "a search of a defect's sites and shapes, with the learned potential PET-MAD, 2 runs (243 to 630 atoms): 74 to 109 s each on 16 vCPUs (Intel Xeon).", "PBEsol relaxation of the defect in the dipole's cell, with a search for lower electronic states, in our DFT code, 3 runs (629 atoms): 109 to 114 s each on one H200.", "PBEsol single point of the host alone in the dipole's cell, on a finer mesh, in our DFT code (630 atoms): 132 s on one H100.", "PBEsol single point of the defect in the dipole's cell, on a finer mesh, in our DFT code (629 atoms): 105 s on one H200.", "PBEsol single point of the defect in the dipole's cell, on a finer mesh, in our DFT code (629 atoms): 145 s on one H100.", "r²SCAN single point of the defect in the dipole's cell, with a search for lower electronic states, in our DFT code (629 atoms): 171 s on one H200.", "r²SCAN single point of the host alone in the dipole's cell, with a search for lower electronic states, in our DFT code (630 atoms): 168 s on one H200.", "RPBE single point of the defect in the dipole's cell, with a search for lower electronic states, in our DFT code (629 atoms): 109 s on one H200.", "RPBE single point of the host alone in the dipole's cell, with a search for lower electronic states, in our DFT code (630 atoms): 108 s on one H200.", "PBEsol relaxation of the host alone in the perfect supercell, with a search for lower electronic states, in our DFT code (243 atoms): 452 s on 16 vCPUs (AMD EPYC).", "PBEsol relaxation of the defect in the perfect supercell, with a search for lower electronic states, in our DFT code (242 atoms): 659 s on 16 vCPUs (AMD EPYC).", "PBEsol single point of the host alone in the perfect supercell, on a finer mesh, in our DFT code (243 atoms): 25 s on one H100.", "PBEsol single point of the defect in the perfect supercell, on a finer mesh, in our DFT code (242 atoms): 22 s on one H100.", "r²SCAN single point of the defect in the perfect supercell, with a search for lower electronic states, in our DFT code (242 atoms): 863 s on 16 vCPUs (AMD EPYC).", "r²SCAN single point of the host alone in the perfect supercell, with a search for lower electronic states, in our DFT code (243 atoms): 711 s on 16 vCPUs (AMD EPYC).", "RPBE single point of the defect in the perfect supercell, with a search for lower electronic states, in our DFT code (242 atoms): 799 s on 16 vCPUs (Intel Xeon).", "RPBE single point of the host alone in the perfect supercell, with a search for lower electronic states, in our DFT code (243 atoms): 420 s on 16 vCPUs (AMD EPYC)."]}